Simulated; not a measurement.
{"series": "A film of polar (Pca2₁) Hf₀.₅Zr₀.₅O₂ (001), 8 cation planes thick, at the polar bulk's lattice, between two like electrodes, polarised upwards, with one O vacancy between cation planes 6 and 7, on a site that is threefold in the bulk", "what_changes": "both electrodes", "about": "These values are gathered from the members' own records, and the series may have further members that aren't given here. A pair of members is compared in the methods that have both. The methods disagree on it if two put it in opposite orders, each by more than any stated margin, and it's otherwise too close to tell if one is within that margin. Signs are counted likewise. A percentage is null where the mean size is within the margin. Agreement between methods doesn't show that they're right.", "quantities": [{"quantity": "the energy to make the defect, in eV, against half of O₂", "methods_and_checks": ["Each is a shorted, periodic stack at 0 K, relaxed in r²SCAN+rVV10 in VASP from one domain, with interfaces that the learned potential PET-MAD proposed. The other methods are single points on that structure. The electrodes are strained onto the film, by amounts and in cells that can differ between members. An alloy is one ordered arrangement. A stack with an electrode of pure Fe, Co or Ni has collinear spin, and any other has no spin, even if it's magnetic. A defect can trade electrons with the electrodes, and a charged one is then a sheet of charge, which can cost more than a dilute one would. These energies have no measured values to be checked against. Faces of nearly the same energy can have very different barriers, and the search can miss a lower one. Between HfO₂, Hf₀.₅Zr₀.₅O₂ and ZrO₂ on one electrode, beyond the usual shift between those films, 30% of the barriers differed by over 0.25 eV (14% of their mean), and the worst by 2.5 eV, which can reverse the change on switching. So such a difference may come from the face that was found, and not from the film or electrode."], "members": [{"member": "Mo(110)", "note": "There is one in 79 Å², and the emptied site is 13.3 Å above the bottom cation plane. Its cell has 79 Å², with an electrode strained by up to 3%.", "r²SCAN+rVV10": 6.92, "PBEsol": 6.36, "LDA": 6.82, "RPBE": 5.88}, {"member": "Ti-ended TiN(111)", "note": "There is one in 79 Å², and the emptied site is 13.6 Å above the bottom cation plane. Its cell has 79 Å², with an electrode strained by up to 1%.", "r²SCAN+rVV10": 6.45, "PBEsol": 6.02, "LDA": 6.58, "RPBE": 5.34}], "agreement": {"margin": 0.05, "all methods": {"on_each_member's_sign": {"agree": 2, "disagree": 0}, "on_each_pair's_order": {"agree": 1, "disagree": 0}}, "PBEsol against r²SCAN+rVV10": {"on_each_member's_sign": {"agree": 2, "disagree": 0}, "on_each_pair's_order": {"agree": 1, "disagree": 0}, "mean_difference": -0.495, "mean_absolute_difference_as_percent_of_the_mean_size": 7.4, "mean_absolute_difference_in_changes_between_members_as_percent_of_their_mean_size": 27.7}, "LDA against r²SCAN+rVV10": {"on_each_member's_sign": {"agree": 2, "disagree": 0}, "on_each_pair's_order": {"agree": 1, "disagree": 0}, "mean_difference": 0.015, "mean_absolute_difference_as_percent_of_the_mean_size": 1.7, "mean_absolute_difference_in_changes_between_members_as_percent_of_their_mean_size": 48.9}, "RPBE against r²SCAN+rVV10": {"on_each_member's_sign": {"agree": 2, "disagree": 0}, "on_each_pair's_order": {"agree": 1, "disagree": 0}, "mean_difference": -1.08, "mean_absolute_difference_as_percent_of_the_mean_size": 16.1, "mean_absolute_difference_in_changes_between_members_as_percent_of_their_mean_size": 14.9}}}]}